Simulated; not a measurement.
{"formula": "Fr2IF", "space_group": "P4/nmm", "property": "orbital make-up of the electronic states", "method": {"name": "r²SCAN+rVV10, with Löwdin's projections of the states", "program": "our DFT code", "known_error": "In our tests on 61 crystals, our DFT code and VASP agreed within 0.05 eV on a centre and 1 point on a share nine times in ten, but another choice of orbitals often changes a share by 10 to 60% of itself, and typically moves a centre by 0.1 eV, or by 0.3 for an early metal's d and 0.7 for a metal's p."}, "notes": ["Our DFT code projects the states on free atoms' orbitals, made orthogonal by Löwdin's method, and our own script averages over energy, so counts and shares are approximate.", "A shell's centre is the mean energy of the middle 80% of its filled states, over all its element's atoms, and its marks are the means around their 10% and 90% points. Its count includes its share of the bonds, so a formally empty shell has one too.", "What a shell has below the lowest energy that is counted, as in the 2s bands of N, O and F, is left out, so its count can be short.", "Energies are from the valence-band top, and states are counted down to −12 eV. A shell may have gaps between its marks, so its centre is a mean and needn't be a level. Weight in a distant band can pull a mark far out, and the centre too.", "The shares of the highest filled and the lowest empty state are means over any states that are degenerate with them. Those within 0.3 eV can differ, since a flatter band nearby can outweigh that state.", "These states are calculated without spin–orbit coupling, which would split I 5p.", "The remaining notes are on the crystal's structure and ground state.", "Nearly all the compounds of Fr from which the hull is built are copies of like elements' compounds, so a missing competing phase is likelier than usual.", "The gap of a halide in r²SCAN+rVV10 is typically 25 to 35% too narrow, by our tests.", "With spin–orbit coupling a gap in r²SCAN+rVV10 is usually too narrow, so it needn't be nearer the real one than the gap without."], "caution": "Some of these results are doubtful; see the notes after them.", "values": {"filled_shells": {"I 5p": {"electrons_per_atom": 5.7, "centre_eV": -0.21, "lower_mark_eV": -0.6, "upper_mark_eV": -0.1}, "F 2p": {"electrons_per_atom": 5.8, "centre_eV": -1.13, "lower_mark_eV": -2.4, "upper_mark_eV": -0.8}}, "shares_within_0.3_eV_of_the_valence_band_top_percent": {"I 5p": 92, "F 2p": 3, "the rest": 5}, "shares_within_0.3_eV_of_the_conduction_band_bottom_percent": {"I 5p": 3, "the rest": 97}, "shares_of_the_highest_filled_state_percent": {"I 5p": 96, "F 2p": 1, "the rest": 3}, "shares_of_the_lowest_empty_state_percent": {"I 5p": 1, "the rest": 99}}, "structure": {"origin_choice": 2, "cell": {"a": 5.606, "c": 10.978}, "sites": [["Fr", "2a", 0.75, 0.25, 0], ["Fr", "2c", 0.25, 0.25, 0.3441], ["I", "2c", 0.25, 0.25, 0.7098], ["F", "2c", 0.25, 0.25, 0.0913]], "relaxed_in": "r²SCAN+rVV10", "starting_structure": "a guess, made by putting other elements into another crystal's structure, with its cell estimated from like compounds, by learned potentials and a fit to DFT's volumes"}, "ground_state": {"method": "r²SCAN+rVV10", "program": "our DFT code", "energy_above_hull_meV_per_atom": 20, "magnetic_order": "none"}, "notes_on_the_results": {"notes": ["The rest of the states lies in shells that aren't named, such as most elements' outer s, or in no orbital, as between the atoms. At the conduction-band bottom it is so large that the named shells are a poor description. Most metals' empty p shells aren't projected on, so their neighbours' counts and shares take in part of that weight."]}, "run_times": {"this_property": ["Our DFT code, r²SCAN+rVV10 single point with density of states (8 atoms, 75 k-points, 500-point k-mesh for the density of states): 20 s on 16 vCPUs (Intel Xeon)."]}}